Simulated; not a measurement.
{"formula": "BeSb2O6", "space_group": "P4_2/mnm", "property": "band gap", "method": {"name": "HSE06, without phonons or spin–orbit coupling, but for the values that name the coupling", "program": "dft", "known_error": "In our tests on 31 oxides and halides of Zn, Cd, Ga, In, Ge, Sn or Sb, HSE06's gap was nearly always narrower than the measured one, by 0.55 eV on average."}, "notes": ["The change that spin–orbit coupling makes to the gap is from HSE06 made self-consistent with it."], "structure": {"cell": {"a": 4.55, "c": 8.914}, "sites": [["Be", "2a", 0, 0, 0], ["Sb", "4e", 0, 0, 0.3319], ["O", "4f", 0.2974, 0.2974, 0], ["O", "8j", 0.3096, 0.3096, 0.3404]], "relaxed_in": "r²SCAN", "starting_structure": "a guess, made by putting other elements into another crystal's structure, and relaxing or resizing it with learned potentials"}, "values": {"band_gap_eV": 3.46, "gap_type": "direct", "valence_top_at": "Γ", "conduction_bottom_at": "Γ", "least_direct_gap_eV": 3.46, "band_gap_with_spin_orbit_eV": 3.47, "least_direct_gap_with_spin_orbit_eV": 3.47}, "ground_state": {"method": "r²SCAN", "program": "dft", "energy_above_hull_meV_per_atom": 22, "band_gap_eV": 2.36, "band_gap_with_spin_orbit_eV": 2.36, "magnetic_order": "none"}, "run_times": {"this_property": ["HSE06 single point with band energies (18 atoms, 75 k-points, bands at 1 k-point): 26 s on 16 vCPUs (Intel Xeon).", "HSE06 single point (18 atoms, 18 k-points): 4 s on 16 vCPUs (AMD EPYC).", "HSE06+SOC single point (18 atoms, 18 k-points): 24 s on 16 vCPUs (Intel Xeon).", "Together these used 14 vCPU-minutes."]}}